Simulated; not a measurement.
{"formula": "KBa4(BO3)3", "space_group": "Ama2", "property": "orbital make-up of the electronic states", "method": {"name": "r²SCAN, with Löwdin's projections of the states", "program": "our DFT code", "known_error": "In our tests on 61 crystals, our DFT code and VASP agreed within 0.05 eV on a centre and 1 point on a share nine times in ten, but another choice of orbitals often changes a share by 10 to 60% of itself, and typically moves a centre by 0.1 eV, or by 0.3 for an early metal's d and 0.7 for a metal's p."}, "notes": ["Our DFT code projects the states on free atoms' orbitals, made orthogonal by Löwdin's method, and our own script averages over energy, so counts and shares are approximate.", "A shell's centre is the mean energy of the middle 80% of its filled states, over all its element's atoms, and its marks are the means around their 10% and 90% points. Its count includes its share of the bonds, so a formally empty shell has one too.", "What a shell has below the lowest energy that is counted, as in the 2s bands of N, O and F, is left out, so its count can be short.", "Energies are from the valence-band top, and states are counted down to −12 eV, or −17 for K 3p and Ba 5p. A shell may have gaps between its marks, so its centre is a mean and needn't be a level. Weight in a distant band can pull a mark far out, and the centre too.", "The shares of the highest filled and the lowest empty state are means over any states that are degenerate with them. Those within 0.3 eV can differ, since a flatter band nearby can outweigh that state.", "The empty d shell of Ba is projected on for the shares, and not for the counts.", "The d shell of Ba is wide enough to take in part of the neighbours' states, so its weight in the filled states can be too high.", "These states are calculated without spin–orbit coupling, which would split Ba 5p.", "The remaining notes are on the crystal's structure and ground state.", "The gap in r²SCAN is typically 20 to 30% too narrow, by our tests."], "caution": "Some of these results are doubtful; see the notes after them.", "structure": {"cell": {"a": 11.514, "b": 12.566, "c": 7.387}, "sites": [["K", "4b", 0.25, 0.075, -0.0062], ["Ba", "4a", 0, 0, 0.4097], ["Ba", "4b", 0.25, 0.3626, 0.1906], ["Ba", "8c", 0.0324, 0.2839, 0.5602], ["B", "4a", 0, 0, 0.8409], ["B", "4b", 0.25, 0.1275, 0.3762], ["B", "4b", 0.25, 0.3321, 0.7796], ["O", "4a", 0, 0, 0.0278], ["O", "4b", 0.25, 0.0513, 0.5079], ["O", "4b", 0.25, 0.3584, 0.5983], ["O", "8c", 0.0243, 0.4069, 0.2467], ["O", "8c", 0.1464, 0.1669, 0.3011], ["O", "8c", 0.1461, 0.3162, 0.873]], "relaxed_in": "r²SCAN", "starting_structure": "a guess, made by putting other elements into another crystal's structure, and relaxing or resizing it with learned potentials"}, "values": {"filled_shells": {"K 3p": {"electrons_per_atom": 6.0, "centre_eV": -13.04, "lower_mark_eV": -13.1, "upper_mark_eV": -13.0}, "Ba 5p": {"electrons_per_atom": 5.9, "centre_eV": -10.69, "lower_mark_eV": -11.2, "upper_mark_eV": -9.3}, "B 2p": {"electrons_per_atom": 1.1, "centre_eV": -3.75, "lower_mark_eV": -4.7, "upper_mark_eV": -3.2}, "O 2p": {"electrons_per_atom": 5.2, "centre_eV": -2.2, "lower_mark_eV": -4.8, "upper_mark_eV": -0.5}}, "shares_within_0.3_eV_of_the_valence_band_top_percent": {"O 2p": 93, "Ba 5d": 5, "the rest": 2}, "shares_within_0.3_eV_of_the_conduction_band_bottom_percent": {"Ba 5d": 32, "O 2p": 5, "B 2p": 1, "the rest": 62}, "shares_of_the_highest_filled_state_percent": {"O 2p": 95, "Ba 5d": 2, "the rest": 3}, "shares_of_the_lowest_empty_state_percent": {"Ba 5d": 29, "O 2p": 3, "B 2p": 1, "the rest": 68}}, "ground_state": {"method": "r²SCAN", "program": "our DFT code", "energy_above_hull_meV_per_atom": 0, "magnetic_order": "none"}, "notes_on_the_results": {"notes": ["The highest energy at which K 3p holds most of the states is −12.94 eV, and the next band begins 1.50 eV above that. The highest energy at which Ba 5p holds most of the states is −10.19 eV, and the next band begins 4.65 eV above that.", "The rest of the states lies in shells that aren't named, such as most elements' outer s, or in no orbital, as between the atoms. At the conduction-band bottom it is so large that the named shells are a poor description. Most metals' empty p shells aren't projected on, so their neighbours' counts and shares take in part of that weight."]}, "run_times": {"this_property": ["Our DFT code, r²SCAN single point with density of states, 2 runs (34 atoms, 48 k-points, 405-point k-mesh for the density of states): 3.6 to 5.0 min each on 16 vCPUs (Intel Xeon).", "Of these, the runs added for the analysis of the shells (methods run: r²SCAN) used 58 vCPU-minutes.", "Of these, the runs added for the analysis of the band edges (methods run: r²SCAN) used 79 vCPU-minutes.", "A calculation may also rest on runs that weren't added for it."]}}